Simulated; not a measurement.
{"formula": "AgRhF7", "space_group": "Pnma", "property": "effective masses", "method": {"name": "r²SCAN without spin–orbit coupling or phonons, as the bare bands' conductivity masses, averaged over each edge's carriers at 300 K", "program": "The DFT code and BoltzTraP2 26.3.1"}, "notes": ["A carrier's mass is the harmonic mean over directions.", "The distance to the next band is the least at one k-point, among the states within 0.1 eV of the edge.", "The moments are held in their order, which a real crystal may have lost at 300 K. Another order, even of nearly the same energy, can halve or double a heavy mass.", "Values are capped at 50 mₑ. A heavier mass is only rough, and the interpolation's noise can make it far too light.", "Coordinates of k are in the reciprocal axes of the conventional cell.", "The remaining notes are on the crystal's structure and ground state.", "r²SCAN can choose the wrong magnetic order, or give one to a crystal that really has none."], "caution": "Some of these results are doubtful; see the notes after them.", "structure": {"cell": {"a": 7.724, "b": 7.001, "c": 10.174}, "sites": [["Ag", "4c", 0.1489, 0.25, 0.2435], ["Rh", "4c", 0.307, 0.25, 0.5587], ["F", "4c", 0.0259, 0.25, 0.0149], ["F", "4c", 0.0928, 0.25, 0.6306], ["F", "4c", 0.4014, 0.25, 0.1898], ["F", "8d", 0.1182, 0.5631, 0.1808], ["F", "8d", 0.2385, 0.066, 0.4343]], "relaxed_in": "r²SCAN", "starting_structure": "a guess, made by putting other elements into another crystal's structure, and relaxing or resizing it with learned potentials"}, "values": {"electron_mass_mₑ": "over 50", "electron_masses_by_direction_mₑ": {"along c": "over 50", "along b": "over 50", "along a": "over 50"}, "electron_density_of_states_mass_mₑ": 20, "effective_density_of_conduction_states_at_300_K_per_cm3": 2.2e+21, "conduction_bottom_at": "zone-boundary point k = (0.5, 0, 0)", "distance_to_the_next_conduction_band_of_its_spin_eV": 0.0, "hole_mass_mₑ": 3.9, "hole_masses_by_direction_mₑ": {"along a": 3.0, "along c": 3.2, "along b": 7.9}, "hole_density_of_states_mass_mₑ": 3.3, "effective_density_of_valence_states_at_300_K_per_cm3": 1.5e+20, "valence_top_at": "zone-boundary point k = (0.5, 0, 0)", "distance_to_the_next_valence_band_of_its_spin_eV": 0.03}, "ground_state": {"method": "r²SCAN", "program": "dft", "energy_above_hull_meV_per_atom": 0, "magnetic_order": "antiferromagnetic"}, "notes_on_the_results": {"notes": ["Electrons, whose edge lies at the zone-boundary point k = (0.5, 0, 0): 70 mₑ along c, 130 along b and 180 along a, with a harmonic mean of 110. Their density-of-states mass, with all bands and valleys, is 20.0 mₑ. At the edge's own wavevector, the next band of its spin lies 0.05 eV higher. Among the states within 0.1 eV of the edge, that vertical distance falls to zero.", "The gap of these bands, 0.36 eV, is well under HSE06's, 1.95, so their edges may be other states than the real ones, or have other shapes.", "The remaining notes are on the crystal's structure and ground state.", "Without a U, the gap in r²SCAN of a compound with moments on an open d shell can be several times too narrow.", "The ground state leaves out spin–orbit coupling, which is strong on Rh, and can change or remove the moments, and with them the order and any gap."], "on_the_method": {"known_error": "We have no test on magnets or on bands as narrow as its electrons' and holes', whose masses depend strongly on the functional, and whose real carriers often hop as small polarons."}}, "run_times": {"this_property": ["r²SCAN single point with band energies, 7 runs (36 atoms, 72 k-points, spin-polarised): from 1.7 min (bands at 26 k-points) to 4.2 min (bands at 160 k-points) on 16 vCPUs, summing to 24 min.", "BoltzTraP2, band interpolation and Boltzmann transport (36 atoms, 20 bands, 248 irreducible k-points): 5 s on 4 vCPUs (AMD EPYC).", "Together these used 6.3 vCPU-hours."]}}